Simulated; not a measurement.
{"formula": "FrLaMnTe3", "space_group": "Cmcm", "property": "Bader charges", "method": {"name": "r²SCAN+rVV10, with Bader's analysis of the density", "program": "our DFT code", "known_error": "In our tests on over 100 crystals, our DFT code's and VASP's mean charges of an element differed by 0.01 e in the median, and by about 0.3 e at most, in perchlorates, where our DFT code's match a calculation with all the electrons."}, "notes": ["A Bader charge is not an oxidation state: in a salt it's usually smaller, and in an alloy it also counts how the atoms share the space.", "Our own script averages the atoms' charges, and gives any maximum of the density on a bond between two like atoms of a non-metal or metalloid to those atoms.", "The values leave out spin–orbit coupling.", "The remaining notes are on the crystal's structure and ground state.", "Nearly all the compounds of Fr from which the hull is built are copies of like elements' compounds, so a missing competing phase is likelier than usual.", "Without a U, the gap in r²SCAN+rVV10 of a compound with moments on an open d shell can be several times too narrow.", "With spin–orbit coupling a gap in r²SCAN+rVV10 is usually too narrow, so it needn't be nearer the real one than the gap without.", "r²SCAN+rVV10 can choose the wrong magnetic order, or give one to a crystal that really has none."], "caution": "The crystal's structure or ground state is in some doubt; see the notes after the results.", "values": {"mean_charges_e": {"Fr": 0.79, "La": 1.74, "Mn": 0.9, "Te": -1.14}, "mean_basin_volumes_Å3": {"Fr": 45.1, "La": 23.3, "Mn": 16.8, "Te": 51.0}}, "structure": {"cell": {"a": 4.61, "b": 16.871, "c": 12.258}, "sites": [["Fr", "4c", 0, 0.2592, 0.25], ["La", "4a", 0, 0, 0], ["Mn", "4c", 0, 0.5406, 0.25], ["Te", "4c", 0, 0.9454, 0.25], ["Te", "8f", 0, 0.3742, 0.5627]], "relaxed_in": "r²SCAN+rVV10", "starting_structure": "a guess, made by putting other elements into a structure that a learned potential had relaxed, and scaling its cell"}, "ground_state": {"method": "r²SCAN+rVV10", "program": "our DFT code", "energy_above_hull_meV_per_atom": 9, "magnetic_order": "antiferromagnetic"}, "notes_on_the_results": {"notes": ["The remaining notes are on the crystal's structure and ground state.", "The ground state's band edges weren't searched for again with spin–orbit coupling, so its gap with that may be too wide."]}, "run_times": {"this_property": ["Our DFT code, r²SCAN+rVV10 single point with Bader charges (24 atoms, 48 k-points, spin-polarised): 91 s on 16 vCPUs (Intel Xeon)."]}}